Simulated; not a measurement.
{"series": "Ordered monolayers: R = dodecyl; bare Au(111); 3.92 molecules per nm²", "what_changes": "the head", "about": "These values are gathered from the members' own records, and the series may have further members that aren't given here. A pair of members is compared in the methods that have both. The methods disagree on it if two put it in opposite orders, each by more than any stated margin, and it's otherwise too close to tell if one is within that margin. Signs are counted likewise. A percentage is null where the mean size is within the margin. Agreement between methods doesn't show that they're right.", "quantities": [{"quantity": "the energy of the equation, per molecule, in eV", "members": [{"member": "R–COOH → RCOO* + ½ H₂", "rev-vdW-DF2": -0.65, "r²SCAN+rVV10": -0.77, "optB88-vdW": -1.11, "BEEF-vdW": -0.02}, {"member": "R–C≡CH → RCC* + ½ H₂", "rev-vdW-DF2": -0.74, "r²SCAN+rVV10": -0.85, "optB88-vdW": -1.06, "BEEF-vdW": 0.02}, {"member": "R–NH₂ → RNH₂*", "rev-vdW-DF2": -1.47, "r²SCAN+rVV10": -1.6, "optB88-vdW": -1.89, "BEEF-vdW": -0.85}, {"member": "R–OH → RO* + ½ H₂", "rev-vdW-DF2": -0.09, "r²SCAN+rVV10": -0.15, "optB88-vdW": -0.51, "BEEF-vdW": 0.48}, {"member": "R–PO(OH)₂ → RPO₃* + H₂", "rev-vdW-DF2": 0.3, "r²SCAN+rVV10": 0.23, "optB88-vdW": -0.17, "BEEF-vdW": 0.92}, {"member": "R–PO(OH)₂ → RPO₃H* + ½ H₂", "rev-vdW-DF2": -1.32, "r²SCAN+rVV10": -1.47, "optB88-vdW": -1.81, "BEEF-vdW": -0.75}, {"member": "R–SH → RS* + ½ H₂", "rev-vdW-DF2": -1.49, "r²SCAN+rVV10": -1.58, "optB88-vdW": -1.84, "BEEF-vdW": -0.8}, {"member": "R–SO₃H → RSO₃* + ½ H₂", "rev-vdW-DF2": -0.98, "r²SCAN+rVV10": -1.16, "optB88-vdW": -1.49, "BEEF-vdW": -0.46}], "agreement": {"margin": 0.1, "r²SCAN+rVV10 against rev-vdW-DF2": {"on_each_member's_sign": {"agree": 7, "disagree": 0, "too_close_to_tell": 1}, "on_each_pair's_order": {"agree": 26, "disagree": 0, "too_close_to_tell": 2}, "mean_difference": -0.114, "mean_absolute_difference_as_percent_of_the_mean_size": 12.9, "mean_absolute_difference_in_changes_between_members_as_percent_of_their_mean_size": 6.3}, "optB88-vdW against rev-vdW-DF2": {"on_each_member's_sign": {"agree": 6, "disagree": 1, "too_close_to_tell": 1}, "on_each_pair's_order": {"agree": 24, "disagree": 0, "too_close_to_tell": 4}, "mean_difference": -0.43, "mean_absolute_difference_as_percent_of_the_mean_size": 48.9, "mean_absolute_difference_in_changes_between_members_as_percent_of_their_mean_size": 10.2}, "BEEF-vdW against rev-vdW-DF2": {"on_each_member's_sign": {"agree": 5, "disagree": 0, "too_close_to_tell": 3}, "on_each_pair's_order": {"agree": 24, "disagree": 0, "too_close_to_tell": 4}, "mean_difference": 0.623, "mean_absolute_difference_as_percent_of_the_mean_size": 70.7, "mean_absolute_difference_in_changes_between_members_as_percent_of_their_mean_size": 11.3}}}, {"quantity": "the change of work function, in eV"}]}